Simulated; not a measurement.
{"property": "local vibrational modes of a defect", "host": "hafnon, HfSiO₄", "formula": "HfSiO4", "defect": "Ti on a site of Hf paired with an interstitial H", "symbol": "Ti_Hf–H_i", "charge": "+1", "space_group_of_the_host": "I4_1/amd", "series": ["Local modes of an interstitial H paired with another defect, in hafnon, HfSiO₄", "Local modes of Ti_Hf–H_i in hafnon, HfSiO₄, by charge", "Local modes of Ti_Hf–H_i(+1) across hosts"], "method": "Every value is calculated by DFT, and not measured, in the plane-wave PAW program VASP 6.6.1, and is in the meta-GGA r²SCAN unless it's under another method's name. The cell has 96 sites, on the lattice of r²SCAN in our DFT code, with one mean-value k-point, a cutoff of 500 eV and the PAW files H_GW, Hf_sv_GW, O_GW_new, Si and Ti_sv_GW. Its charge has a uniform background, and its forces no correction for that. Each run began with a rough one in PBEsol, from neutral atoms, whose mismatch in charge can set off a BRMIX warning there. The form and spin that it starts from were the lowest at this charge in HSE06, in a search of many sites, shapes and spins in our DFT code, on an earlier build, in which this charge is stable for some Fermi levels. That leaves out states whose carrier spreads into the host's bands. Such a search misses a lower form in about 4% of cases. r²SCAN relaxed that start, and moved the light atom (H#1) by ±0.02 Å along three axes. The other force constants began as the perfect supercell's in r²SCAN, with guessed springs for new bonds. Those that a local mode needs were then calculated, by further moves along it, until at least 95% of it lay along calculated moves. That analysis is by our own code. To compare methods, the screened hybrid HSE06 and the GGAs PBEsol and RPBE were each set to relax the defect in that cell, and to move it there along the highest of those modes, up to three (only the highest of a degenerate set), allowing for a small change in their shape. All keep that one lattice. Each method's own would change its values. A stretch's anharmonic levels solve Schrödinger's equation on r²SCAN's curve along that mode alone. That leaves out its coupling to bends, rotation and the neighbours' own motion, which matters most for H between two atoms or in a strong hydrogen bond. There is no dispersion term, spin–orbit coupling, temperature or zero-point expansion of the lattice.", "lab_check": "For modes of H, r²SCAN passed a check against 43 measured lines, mostly stretches, in Si, Ge, III–V and II–VI compounds and oxides. Taking the anharmonic fundamental where one is given, it was 3.3% off on average and 12% at worst, and its changes between defects in one host were 15% off, with the right sign in all 61 that were over 3%. Ten of those stretches have only a harmonic value, which was 5% too high on average. With the same anharmonic shifts, HSE06 was about 4% off (mostly too high), PBEsol 6% (mostly too low) and RPBE 3%. Over both H and heavier atoms, 45 isotope shifts were 4.6% off. Most of the measured lines were read in abstracts, reviews and tables, and no mode in a gap of the host's bands was among them.", "known_error": "In 95 defects in oxides, nitrides and other crystals with wide gaps, a cell of about twice this size changed local modes by 0.5% on average and 2.6% at most, but for one that relaxed otherwise. A 2×2×2 k-mesh changed those of about 120 defects by 0.2% on average and 3% at most. Harder PAW files at 950 eV changed 115 defects' modes by 0.5% on average and 7% at most. Moving every atom changed three defects' by at most 0.2%. A mode near a band's edge can count as local in one cell and not in another, and one can be missed if it's weakly localised, above all in a gap, or if it lies mostly on a displaced neighbour. Under 1,000 cm⁻¹ HSE06's values, which come from its forces, are now and then rough. ", "definitions": "A local mode here lies outside the perfect crystal's phonon bands (over 1% above their top, or in a gap and 2.5% clear of them), and has at least 30% of its kinetic energy on the light atoms and their neighbours. The defect's other atoms may have modes of their own, which are given apart, and only where they were calculated and lie over 2% above the bands. The point group is that of the atoms within about 3 Å of the defect, to 0.05 Å. Modes that it makes degenerate are given as one, at their mean, since the cell's shape and its k-points can split them, and can lower the point group too. Wavenumbers are harmonic unless they're called anharmonic, and are for each element's commonest isotope. Whether a mode shows in infrared absorption or Raman scattering isn't calculated. A light atom's force constants and own wavenumbers are with every other atom held, along its three principal axes, and aren't lines of a spectrum. Its quartiles are those of the wavenumbers among which its kinetic energy along that axis is shared once all atoms move. Inside the host's bands these are rough, since they rest mostly on the perfect crystal's force constants, and are no sharp lines. A small v is a vacancy.", "structure_in_r²SCAN": {"shape": "One Ti lies on an 8-fold site of Hf, with 8 O at 1.90 to 2.33 Å and 1 H at 2.47 Å. One H lies between the sites, with 1 O at 0.99 Å. Those two atoms are 2.47 Å apart.", "point_group": "C1", "atoms_Å": {"H#1": "0.000 0.000 0.000", "O#2": "0.176 -0.971 -0.034", "Ti#3": "-2.048 -1.257 -0.558", "O#4": "0.219 1.946 0.497", "Si#5": "1.522 -1.205 0.989"}, "largest_force_left_eV/Å": 0.007}, "electrons_in_r²SCAN": {"net_spin_μB": 0, "least_gap_within_one_spin_at_the_k_point_eV": 3.07, "energies_of_other_net_spins_above_it_unrelaxed_eV": {"2 μB": 3.49}}, "top_of_the_host's_phonon_bands_in_r²SCAN": "1117 cm⁻¹, from the force constants of a perfect cell of 180 sites. Those lack the long-range field of the longest longitudinal optical waves, which may lie higher, or in a gap. Without that field a gap among the optical bands can also close, and a mode in it then isn't listed.", "local_modes": [{"r²SCAN_wavenumber_cm⁻¹": 3369, "degeneracy": 1, "lies": "202% above the host's phonon bands", "motion": "It mainly stretches O#2–H#1.", "shares_of_its_kinetic_energy": {"H#1": 0.94, "O#2": 0.06}, "moves_for_a_longest_of_1": {"H#1": "-0.20 0.98 0.02", "O#2": "0.01 -0.06 0.00"}, "changes_of_bonds_with_those_moves": {"H#1–O#2": 1.06}, "direction_of_H#1's_move": "89° from the c axis", "isotopes_in_r²SCAN": [{"change": "D in place of H at H#1", "wavenumber_cm⁻¹": 2452, "shift_cm⁻¹": -917.4, "ratio_of_H's_to_D's": 1.374}, {"change": "¹⁸O in place of ¹⁶O at O#2", "wavenumber_cm⁻¹": 3358, "shift_cm⁻¹": -10.7}], "anharmonic_in_r²SCAN": {"fundamental_cm⁻¹": 3132, "change_from_the_harmonic_%": -7.0, "first_overtone_cm⁻¹": 6003, "fundamental_with_D_cm⁻¹": 2328, "ratio_of_H's_to_D's": 1.345, "change_in_O#2–H#1_in_Å_and_energy_in_eV": ["-0.261 2.842", "-0.131 0.476", "0.000 0.000", "0.131 0.244", "0.261 0.713", "0.392 1.171", "0.523 1.523"], "notes": ["Of the terms that are left out, the neighbours' giving way to its mean pull would by itself lower it by roughly 3%."]}, "by_method_cm⁻¹": {"r²SCAN": 3369, "HSE06": 3444, "PBEsol": 3097, "RPBE": 3239}, "methods'_range_as_%_of_their_mean": 10.6}, {"r²SCAN_wavenumber_cm⁻¹": 1166, "degeneracy": 1, "lies": "4% above the host's phonon bands, but so near them that the longest longitudinal optical waves, which the cell lacks, may reach it", "motion": "H#1 moves across its bond to O#2: a bend, or wag.", "shares_of_its_kinetic_energy": {"H#1": 0.84, "O#2": 0.05, "Si#5": 0.04}, "moves_for_a_longest_of_1": {"H#1": "0.88 0.15 0.44", "O#2": "-0.04 -0.03 -0.03"}, "direction_of_H#1's_move": "64° from the c axis", "isotopes_in_r²SCAN": [{"change": "D in place of H at H#1", "no_value": "It then mixes with other modes, or no longer counts as local."}], "by_method_cm⁻¹": {"r²SCAN": 1166, "HSE06": 1184, "PBEsol": 1122, "RPBE": 1156}, "methods'_range_as_%_of_their_mean": 5.3}, {"r²SCAN_wavenumber_cm⁻¹": 774, "degeneracy": 1, "lies": "in the gap between the host's phonon bands, from 681 to 877 cm⁻¹", "motion": "H#1 moves across its bond to O#2: a bend, or wag.", "shares_of_its_kinetic_energy": {"H#1": 0.44, "O#2": 0.32, "Si#5": 0.12}, "moves_for_a_longest_of_1": {"H#1": "-0.56 -0.09 0.82", "O#2": "-0.13 0.02 -0.17", "Si#5": "0.09 0.01 0.05"}, "direction_of_H#1's_move": "34° from the c axis", "isotopes_in_r²SCAN": [{"change": "D in place of H at H#1", "no_value": "It then mixes with other modes, or no longer counts as local."}, {"change": "¹⁸O in place of ¹⁶O at O#2", "wavenumber_cm⁻¹": 763, "shift_cm⁻¹": -11.0}], "by_method_cm⁻¹": {"r²SCAN": 774, "HSE06": 772, "PBEsol": 789, "RPBE": 769}, "methods'_range_as_%_of_their_mean": 2.6}, {"r²SCAN_wavenumber_cm⁻¹": 741, "degeneracy": 1, "lies": "in the gap between the host's phonon bands, from 681 to 877 cm⁻¹", "shares_of_its_kinetic_energy": {"H#1": 0.36, "O#2": 0.32, "Si#5": 0.21}, "moves_for_a_longest_of_1": {"H#1": "-0.34 -0.18 0.92", "O#2": "0.22 -0.06 0.04", "Si#5": "-0.13 0.02 -0.06"}, "direction_of_H#1's_move": "22° from the c axis", "isotopes_in_r²SCAN": [{"change": "D in place of H at H#1", "no_value": "It then mixes with other modes, or no longer counts as local."}]}], "light_atoms_in_r²SCAN": [{"atom": "H#1", "neighbours_Å": {"O#2": 0.987}, "nearest_N_O_or_F_that_it_faces": "O#4, at 2.02 Å from it and 2.96 Å from O#2, with an angle of 159° at the H", "principal_axes": [{"axis": "-0.20 0.98 0.01", "force_constant_eV/Å²": 39.7, "own_wavenumber_cm⁻¹": 3272, "quartiles_cm⁻¹": [3370, 3370, 3370]}, {"axis": "0.89 0.18 0.42", "force_constant_eV/Å²": 4.64, "own_wavenumber_cm⁻¹": 1118, "quartiles_cm⁻¹": [1170, 1170, 1170]}, {"axis": "-0.41 -0.10 0.91", "force_constant_eV/Å²": 1.94, "own_wavenumber_cm⁻¹": 723, "quartiles_cm⁻¹": [740, 740, 770]}], "harmonic_zero_point_energy_saved_by_D_meV": 90}], "bonds_by_method_Å": {"H#1–O#2": {"r²SCAN": 0.987, "HSE06": 0.983, "PBEsol": 1.009, "RPBE": 0.996}, "H#1···O#4": {"r²SCAN": 2.02, "HSE06": 2.022, "PBEsol": 1.924, "RPBE": 1.954}}, "host_crystal": {"primitive_cell_Å": ["3.2906 3.2906 2.9854", "-3.2906 -3.2906 2.9854", "3.2906 -3.2906 -2.9854"], "supercell_matrices": {"96 sites": [[-2, 0, 0], [0, 0, -2], [-2, -2, -2]]}}, "run_times": ["r²SCAN relaxation, force constants and local modes, in VASP, in the small cell (97 atoms): 6,079 s on 16 vCPUs (AMD EPYC).", "HSE06 relaxation and displacements, in VASP, in the small cell (97 atoms): 5,075 s on 32 vCPUs (Intel Xeon).", "PBEsol relaxation and displacements, in VASP, in the small cell (97 atoms): 932 s on 16 vCPUs (AMD EPYC).", "RPBE relaxation and displacements, in VASP, in the small cell (97 atoms): 1,021 s on 16 vCPUs (AMD EPYC).", "r²SCAN single point at another spin, in VASP, in the small cell (97 atoms): 306 s on 16 vCPUs (Intel Xeon)."]}